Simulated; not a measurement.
{"formula": "Ba5Sb3F", "space_group": "I4/mcm", "property": "surface energy and band edges", "of": {"face": "(1 0 1)", "terminations": ["Ba, with Ba at 0.09 Å and Sb at 1.21 Å beneath it as cut", "Ba, with Sb at 1.13 Å beneath it as cut"]}, "method": {"name": "r²SCAN+rVV10 on a slab", "program": "dft"}, "notes": ["The cut parts a slightly buckled plane of atoms, and a face that ends in the whole plane can have very different values.", "The slab's two sides differ, so its energy and stress are their means, and any pair of numbers is in the order of the terminations.", "The slab is bare and stoichiometric. A learned potential (PET-OMat) chose its cut.", "The values leave out spin–orbit coupling.", "The remaining notes are on the crystal's structure and ground state.", "Without spin–orbit coupling, a narrow gap in r²SCAN+rVV10 of a compound of Sb, Te, Hg or Tl can be too wide as well as too narrow.", "With spin–orbit coupling a gap in r²SCAN+rVV10 is usually too narrow, so it needn't be nearer the real one than the gap without."], "caution": "Some of these results are doubtful; see the notes after them.", "structure": {"cell": {"a": 9.401, "c": 15.391}, "sites": [["Ba", "4c", 0, 0, 0], ["Ba", "16l", 0.1532, 0.6532, 0.1426], ["Sb", "4a", 0, 0, 0.25], ["Sb", "8h", 0.3488, 0.8488, 0], ["F", "4b", 0, 0.5, 0.25]], "relaxed_in": "r²SCAN+rVV10", "starting_structure": "a guess, made by putting other elements into another crystal's structure, and relaxing or resizing it with learned potentials", "slab": {"atoms": 54, "thickness_A": 24.1, "surface_cell": {"a": 9.4, "b": 10.17, "gamma": 117.5}}}, "values": {"mean_surface_energy_J_per_m2": null, "ionisation_energy_eV": null, "electron_affinity_eV": null}, "ground_state": {"method": "r²SCAN+rVV10", "program": "dft", "energy_above_hull_meV_per_atom": 0, "magnetic_order": "none"}, "notes_on_the_results": {"notes": ["As cut, the slab has an electric field inside, from a polar cut or from charge that passes between its sides, and it wasn't relaxed. Another termination of this face needn't have one. Such a field tilts a slab's levels, and makes its energy depend on its thickness. So its figures are unreliable, and none is given as a value.", "The cut breaks 13.0 Ba–Sb (3.57 to 3.93 Å) and 2.4 Ba–F (2.62 Å) bonds per nm², besides 7.1 Ba–Ba (4.07 to 4.19 Å) contacts, for the two new faces together."], "on_the_method": {"known_error": "None applies, since it gives no value."}}, "run_times": {"this_property": ["The learned potential PET-OMat, first guess at the structure, which DFT may not use (18 atoms): 7 s on 4 vCPUs (AMD EPYC).", "The learned potential PET-OMat, screening and relaxations of candidate slabs, 3 runs (at most 128 atoms): from 66 s (1 face) to 7.4 min (13 faces) on 16 vCPUs (AMD EPYC), summing to 11 min.", "r²SCAN+rVV10 single point, 13 runs: from 15 s (36 atoms, 9 k-points, cell with vacuum) to 7.4 min (54 atoms, 36 k-points, cell with vacuum) on 16 vCPUs, summing to 22 min.", "r²SCAN+rVV10 single point, 3 runs (18 atoms): from 46 s (45 k-points) to 72 s (63 k-points) on 4 vCPUs (Intel Xeon), summing to 2.8 min.", "r²SCAN+rVV10 relaxation in a fixed cell, 6 runs (cell with vacuum): from 48 s (54 atoms, 9 k-points, 5 steps) to 3.6 min (72 atoms, 6 k-points, 5 steps) on 16 vCPUs (Intel Xeon), summing to 13 min.", "r²SCAN+rVV10 single point with band energies, 2 runs (9 k-points, cell with vacuum): 1.8 min (54 atoms, bands at 14 k-points) and 8.0 min (72 atoms, bands at 12 k-points) on 16 vCPUs (Intel Xeon).", "r²SCAN+rVV10 single point with band energies (18 atoms, 3×3×3 k-mesh, bands at 1 k-point): 18 s on 4 vCPUs (Intel Xeon).", "HSE06 single point with band energies (18 atoms, 3×3×3 k-mesh, bands at 6 k-points): 25 s on 32 vCPUs (Intel Xeon).", "HSE06 single point, 2 runs (4 k-points, cell with vacuum): 1.7 min (36 atoms) and 7.6 min (54 atoms) on 16 vCPUs (Intel Xeon).", "Together these used 18 vCPU-hours.", "These runs were for 5 cuts of its faces together."]}}